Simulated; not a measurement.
{"material": "P4bm Ba₂TiSi₂O₈(100) on Pnma SrCaSi(100)", "family": "junctions of semiconductors and insulators", "design": {"substrate": "SrCaSi", "film": "Ba2TiSi2O8", "fit": 1}, "method": "One abrupt interface between two stoichiometric slabs in vacuum, at 0 K, with the film strained to the substrate. Indices are on the axes of each space group's standard setting. Each crystal was relaxed beforehand in r²SCAN+rVV10 in VASP. The learned potential PET-MAD ranked its faces and endings, and with D3 chose the arrangement, and but for magnetic metals and some other magnets set the film's thinning and inner displacements and each slab's far face, which DFT holds as they are. r²SCAN+rVV10 in our DFT code (PAW, 480 eV, dipole correction) relaxed up to 6 Å on each side of the interface, and the same atoms of each slab alone, for up to three pairs of endings. The values are those of the pair with the highest work of separation less the cost of its two cuts, which is the potential's less what the bare slabs gain in DFT. Band edges are those of the unstrained bulk crystals in HSE06, plus any spin–orbit shift from r²SCAN in VASP, lined up by the atoms' potentials in each slab's middle, and followed to the interface along any field there.", "check_against_measurements": {"summary": "The valence offsets were compared with published measurements on 103 pairs, whatever face was measured, and the conduction offsets on 40, many of them derived from measured gaps. They were 0.91 and 0.93 eV off (root mean square). Half of the valence offsets were within 0.38 eV, but 19 missed by over 1 eV, and the worst by 3.9 eV. Sorted afterwards, those with a face that is said to be made neutral by a partly filled plane, or with a warning of a field, did no better than predicting no change, and those with a gap of over 6 eV were about 1.2 eV off. The work and the dipole are unchecked. About a fifth of the library was added after this comparison: most of its magnets, ordered alloys and semimetals, every crystal of over 24 atoms, and those with Pr, Nd or a noble gas.", "properties": {"valence offset": {"bar": "missed, with a mean error in a change of 0.92 eV, against a bar of 0.35 and 1.76 for predicting no change", "least_change_taken_as_resolved": "0.95 eV"}, "conduction offset": {"bar": "missed, with a mean error in a change of 0.70 eV, against a bar of 0.35 and 1.42 for predicting no change", "least_change_taken_as_resolved": "0.95 eV"}}}, "warnings": ["Only those faces of Ba₂TiSi₂O₈ that have small cells were tried, so it may have one of lower energy.", "Nothing tests how far the two crystals would react in time, or whether this interface could be grown. Other faces, endings or oxygen contents can give very different values."], "caution": "Some of these results are doubtful; see the notes after them.", "substrate": {"formula": "SrCaSi", "space_group": "Pnma", "lattice_lengths_A": [8.066, 4.911, 9.105], "face": "(100)", "cells_in_the_ending": 1, "outer_planes_before_relaxing": "Sr, Ca at 1.0 Å, Si₂ at 1.8 Å, Ca at 2.7 Å", "on_the_relaxed_bare_face": "each element's outermost atom lies at a depth of 0.0 Å for Sr, 0.6 Å for Ca and 1.2 Å for Si", "hse06_gap_eV": 0.84, "r2scan_rvv10_gap_without_spin_orbit_coupling_eV": 0.67, "spin_orbit_coupling_included": true, "bare_ionisation_energy_eV": 2.45, "bare_electron_affinity_eV": 1.61}, "film": {"formula": "Ba2TiSi2O8", "space_group": "P4bm", "lattice_lengths_A": [8.534, 8.534, 5.156], "face": "(100)", "cells_in_the_ending": 1, "outer_planes_before_relaxing": "O, Ba at 1.0 Å, SiO at 1.4 Å, O at 1.8 Å", "on_the_relaxed_bare_face": "each element's outermost atom lies at a depth of 0.0 Å for O, 0.8 Å for Ba, 1.3 Å for Si and 2.6 Å for Ti", "note": "The lattice lengths are the unstrained crystal's, and the bare levels the strained film's.", "hse06_gap_eV": 5.86, "r2scan_rvv10_gap_without_spin_orbit_coupling_eV": 4.41, "spin_orbit_coupling_included": true, "bare_ionisation_energy_eV": 7.57, "bare_electron_affinity_eV": 1.71}, "fit": "2 cells of Ba₂TiSi₂O₈(100) on 2 of SrCaSi(100), with [011] along [010], in 89.4 Å² and 202 atoms; the film is strained by +3.9% and −2.2% in the plane and −0.5% along its normal", "values": {"valence_offset_eV": -4.96, "conduction_offset_eV": 0.06, "work_of_separation_J_per_m2": 0.87, "shortest_distance_across_A": 2.23, "interface_dipole_eV": 0.16, "alignment": "between types I and II, as the two conduction edges are nearly level"}, "standard_errors": {}, "definitions": {"valence_offset_eV": "The film's valence edge less the substrate's.", "conduction_offset_eV": "The film's conduction edge less the substrate's.", "work_of_separation_J_per_m2": "The energy to part the interface into two relaxed slabs, with the film still strained.", "shortest_distance_across_A": "The shortest distance between an atom of the substrate and one of the film.", "interface_dipole_eV": "How far joining raises the film's levels against the substrate's, from where a common vacuum level puts them."}, "search": ["the learned potential PET-MAD, with D3's dispersion, relaxed 32 placings, and has a work of separation of 1.06 J/m² for this one", "SrCaSi ends, before relaxing and in one cell of its face, in Sr, Ca at 1.0 Å, Si₂ at 1.8 Å, Ca at 2.7 Å", "Ba₂TiSi₂O₈ ends, before relaxing and in one cell of its face, in O, Ba at 1.0 Å, SiO at 1.4 Å, O at 1.8 Å"], "other_endings": [], "bonding": "shortest distance across 2.23 Å (O–Ca, the film's atom first); contacts within 1.17 times their covalent radii and 0.7 Å of both atoms' shortest: O–Ca 2.2 per nm² at 2.23–2.51 Å, O–Sr 6.7 per nm² at 2.39–3.04 Å, Si–Sr 1.1 per nm² at 3.08 Å, Ba–Si 2.2 per nm² at 3.37–3.55 Å, Ba–Ca 1.1 per nm² at 4.20 Å", "structure": {"cell_A": [[-9.822, 0.0, 0.0], [-4.911, -9.105, 0.0], [0.0, 0.0, 60.48]], "symbols": "Sr Ca Si Si Ca Sr Sr Ca Si Si Ca Sr Sr Ca Si Si Ca Sr Sr Ca Si Si Ca Sr Sr Ca Si Si Ca Sr Sr Ca Si Si Ca Sr Sr Ca Si Si Ca Sr Sr Ca Si Si Ca Sr Sr Ca Si Si Ca Sr Sr Ca Si Si Ca Sr Sr Ca Si Si Ca Sr Sr Ca Si Si Ca Sr O Ba Si O O Ti O O O O Si Ba O O Ba Si O O Ti O O O O Si Ba O O Ba Si O O Ti O O O O Si Ba O O Ba Si O O Ti O O O O Si Ba O O Ba Si O O Ti O O O O Si Ba O O Ba Si O O Ti O O O O Si Ba O O Ba Si O O Ti O O O O Si Ba O O Ba Si O O Ti O O O O Si Ba O O Ba Si O O Ti O O O O Si Ba O O Ba Si O O Ti O O O O Si Ba O", "substrate_atoms": 72, "positions_from_the_learned_potential_A": [[-8.59, -1.7, 7.23], [-8.6, -5.46, 7.87], [-6.14, -3.53, 8.48], [-8.6, -8.16, 9.05], [-6.14, -0.56, 9.63], [-6.14, -6.19, 10.59], [-8.59, -2.91, 10.96], [-8.59, -8.44, 12.04], [-6.14, -0.97, 12.68], [-8.59, -5.52, 12.95], [-6.14, -3.88, 13.64], [-6.14, -7.47, 14.66], [-8.59, -1.63, 15.0], [-8.59, -5.23, 16.02], [-6.14, -3.59, 16.71], [-8.59, -8.14, 16.98], [-6.14, -0.67, 17.67], [-6.14, -6.19, 18.69], [-8.59, -2.92, 19.03], [-8.59, -8.43, 20.05], [-6.14, -0.97, 20.74], [-8.59, -5.52, 21.01], [-6.14, -3.88, 21.7], [-6.14, -7.47, 22.72], [-8.59, -1.63, 23.07], [-8.59, -5.23, 24.09], [-6.14, -3.59, 24.78], [-8.59, -8.14, 25.05], [-6.1, -0.71, 25.82], [-6.09, -6.21, 26.8], [-8.66, -2.87, 27.03], [-8.55, -8.51, 28.1], [-6.13, -0.99, 28.9], [-8.59, -5.45, 28.68], [-6.29, -3.94, 29.77], [-6.69, -7.64, 31.26], [-3.68, -1.7, 7.23], [-3.69, -5.46, 7.87], [-11.05, -3.53, 8.48], [-13.51, -8.16, 9.05], [-1.23, -0.56, 9.63], [-11.05, -6.19, 10.59], [-3.68, -2.91, 10.96], [-13.51, -8.44, 12.04], [-1.23, -0.97, 12.68], [-3.68, -5.52, 12.95], [-11.05, -3.88, 13.64], [-11.05, -7.47, 14.66], [-3.68, -1.63, 15.0], [-3.68, -5.23, 16.02], [-11.05, -3.59, 16.71], [-13.51, -8.14, 16.98], [-1.23, -0.67, 17.67], [-11.05, -6.19, 18.69], [-3.68, -2.92, 19.03], [-13.51, -8.43, 20.05], [-1.23, -0.97, 20.74], [-3.68, -5.52, 21.01], [-11.05, -3.88, 21.7], [-11.05, -7.47, 22.72], [-3.68, -1.63, 23.07], [-3.68, -5.23, 24.09], [-11.05, -3.59, 24.78], [-13.51, -8.14, 25.05], [-1.25, -0.65, 25.7], [-11.08, -6.18, 26.63], [-3.52, -2.99, 27.52], [-13.58, -8.56, 28.37], [-1.25, -0.94, 28.63], [-3.89, -5.67, 29.22], [-10.15, -3.25, 30.5], [-10.9, -6.86, 30.09], [-10.63, -7.44, 53.25], [-8.58, -8.64, 52.5], [-11.63, -7.39, 52.01], [-12.4, -6.0, 51.8], [-12.66, -8.66, 51.74], [-6.78, -4.6, 50.71], [-7.7, -3.23, 50.46], [-10.5, -7.47, 50.68], [-8.1, -6.12, 50.64], [-10.35, -4.88, 49.9], [-9.59, -6.29, 49.91], [-5.59, -0.83, 49.36], [-8.32, -0.27, 49.09], [-9.43, -6.92, 48.41], [-6.83, -7.62, 48.19], [-13.14, -8.54, 47.69], [-4.13, -7.18, 47.66], [-11.58, -8.4, 47.28], [-10.34, -6.96, 46.62], [-11.32, -5.58, 46.64], [-6.42, -5.11, 46.67], [-8.55, -6.46, 45.97], [-8.45, -3.78, 45.59], [-7.66, -5.16, 45.56], [-6.67, -1.42, 45.21], [-10.6, -7.8, 44.87], [-6.92, -5.53, 44.16], [-7.9, -8.24, 43.82], [-11.34, -7.43, 43.47], [-12.14, -6.05, 43.44], [-12.24, -8.73, 43.06], [-6.66, -4.69, 42.41], [-7.64, -3.3, 42.39], [-10.11, -7.39, 42.35], [-7.9, -6.13, 41.75], [-10.27, -4.91, 41.3], [-9.45, -6.28, 41.3], [-5.55, -0.74, 40.88], [-8.26, -0.26, 40.65], [-9.48, -7.09, 39.89], [-6.78, -7.57, 39.65], [-13.13, -8.55, 39.24], [-4.13, -7.19, 39.23], [-11.58, -8.4, 38.79], [-10.34, -6.96, 38.13], [-11.32, -5.58, 38.15], [-6.42, -5.11, 38.18], [-8.55, -6.46, 37.48], [-8.44, -3.77, 37.12], [-7.65, -5.15, 37.09], [-6.54, -1.37, 36.81], [-10.83, -7.81, 36.32], [-6.89, -5.44, 35.66], [-7.78, -8.16, 35.28], [-11.34, -7.33, 34.85], [-12.21, -6.0, 34.85], [-12.12, -8.61, 34.08], [-6.72, -4.41, 33.99], [-7.57, -2.96, 34.13], [-9.91, -6.98, 34.07], [-7.8, -5.78, 33.07], [-10.33, -5.15, 32.14], [-9.31, -6.27, 32.67], [-5.23, -0.76, 32.41], [-9.22, -7.53, 31.66], [-3.27, -2.88, 53.25], [-11.03, -4.08, 52.5], [-4.27, -2.83, 52.01], [-5.04, -1.45, 51.8], [-5.29, -4.11, 51.74], [-9.24, -0.05, 50.71], [-5.25, -7.78, 50.46], [-3.13, -2.92, 50.68], [-10.55, -1.57, 50.64], [-2.99, -0.33, 49.9], [-2.23, -1.74, 49.91], [-3.13, -5.38, 49.36], [-5.87, -4.83, 49.09], [-2.06, -2.37, 48.41], [-9.29, -3.07, 48.19], [-5.78, -3.99, 47.69], [-6.58, -2.62, 47.66], [-4.21, -3.85, 47.28], [-2.97, -2.41, 46.62], [-3.95, -1.03, 46.64], [-8.88, -0.56, 46.67], [-1.19, -1.91, 45.97], [-6.0, -8.33, 45.59], [-10.12, -0.6, 45.56], [-4.21, -5.97, 45.21], [-3.24, -3.25, 44.87], [-9.37, -0.97, 44.16], [-10.35, -3.69, 43.82], [-3.98, -2.88, 43.47], [-4.77, -1.5, 43.44], [-4.87, -4.18, 43.06], [-9.11, -0.13, 42.41], [-5.18, -7.85, 42.39], [-2.74, -2.83, 42.35], [-10.35, -1.58, 41.75], [-2.9, -0.36, 41.3], [-2.08, -1.72, 41.3], [-3.09, -5.29, 40.88], [-5.8, -4.81, 40.65], [-2.12, -2.54, 39.89], [-9.23, -3.02, 39.65], [-5.77, -4.0, 39.24], [-6.59, -2.64, 39.23], [-4.21, -3.85, 38.79], [-2.97, -2.41, 38.13], [-3.95, -1.03, 38.15], [-8.88, -0.56, 38.18], [-1.19, -1.91, 37.48], [-5.98, -8.31, 37.09], [-10.13, -0.59, 37.11], [-4.1, -5.9, 36.85], [-3.36, -3.29, 36.4], [-9.36, -0.9, 35.68], [-10.24, -3.74, 35.37], [-3.87, -2.71, 34.98], [-4.59, -1.29, 34.99], [-4.82, -3.85, 34.25], [-9.08, -0.17, 33.98], [-5.11, -7.88, 33.78], [-2.43, -2.57, 34.15], [-10.05, -1.52, 33.02], [-2.63, -0.31, 32.8], [-1.86, -1.71, 32.8], [-3.17, -4.98, 32.47], [-2.18, -2.74, 31.63]], "relaxed_positions_A": [[-8.59, -1.7, 7.23], [-8.6, -5.46, 7.87], [-6.14, -3.53, 8.48], [-8.6, -8.16, 9.05], [-6.14, -0.56, 9.63], [-6.14, -6.19, 10.59], [-8.59, -2.91, 10.96], [-8.59, -8.44, 12.04], [-6.14, -0.97, 12.68], [-8.59, -5.52, 12.95], [-6.14, -3.88, 13.64], [-6.14, -7.47, 14.66], [-8.59, -1.63, 15.0], [-8.59, -5.23, 16.02], [-6.14, -3.59, 16.71], [-8.59, -8.14, 16.98], [-6.14, -0.67, 17.67], [-6.14, -6.19, 18.69], [-8.59, -2.92, 19.03], [-8.59, -8.43, 20.05], [-6.14, -0.97, 20.74], [-8.59, -5.52, 21.01], [-6.14, -3.88, 21.7], [-6.14, -7.47, 22.72], [-8.59, -1.63, 23.07], [-8.59, -5.23, 24.09], [-6.14, -3.59, 24.78], [-8.59, -8.14, 25.05], [-6.1, -0.75, 25.83], [-6.09, -6.23, 26.78], [-8.71, -2.87, 27.05], [-8.55, -8.49, 28.1], [-6.1, -0.94, 28.9], [-8.59, -5.45, 28.72], [-6.3, -3.88, 29.74], [-6.67, -7.59, 31.19], [-3.68, -1.7, 7.23], [-3.69, -5.46, 7.87], [-11.05, -3.53, 8.48], [-13.51, -8.16, 9.05], [-1.23, -0.56, 9.63], [-11.05, -6.19, 10.59], [-3.68, -2.91, 10.96], [-13.51, -8.44, 12.04], [-1.23, -0.97, 12.68], [-3.68, -5.52, 12.95], [-11.05, -3.88, 13.64], [-11.05, -7.47, 14.66], [-3.68, -1.63, 15.0], [-3.68, -5.23, 16.02], [-11.05, -3.59, 16.71], [-13.51, -8.14, 16.98], [-1.23, -0.67, 17.67], [-11.05, -6.19, 18.69], [-3.68, -2.92, 19.03], [-13.51, -8.43, 20.05], [-1.23, -0.97, 20.74], [-3.68, -5.52, 21.01], [-11.05, -3.88, 21.7], [-11.05, -7.47, 22.72], [-3.68, -1.63, 23.07], [-3.68, -5.23, 24.09], [-11.05, -3.59, 24.78], [-13.51, -8.14, 25.05], [-1.27, -0.68, 25.69], [-11.06, -6.22, 26.6], [-3.45, -3.04, 27.55], [-13.57, -8.57, 28.42], [-1.25, -0.94, 28.68], [-3.95, -5.7, 29.28], [-10.16, -3.24, 30.56], [-10.92, -6.84, 30.09], [-10.61, -7.45, 53.22], [-8.56, -8.65, 52.47], [-11.61, -7.4, 51.98], [-12.38, -6.02, 51.77], [-12.64, -8.68, 51.71], [-6.76, -4.62, 50.69], [-7.68, -3.24, 50.44], [-10.48, -7.49, 50.65], [-8.08, -6.14, 50.61], [-10.33, -4.9, 49.87], [-9.57, -6.31, 49.89], [-5.57, -0.84, 49.34], [-8.3, -0.29, 49.07], [-9.4, -6.94, 48.38], [-6.81, -7.64, 48.16], [-13.12, -8.56, 47.66], [-4.11, -7.19, 47.63], [-11.56, -8.42, 47.26], [-10.32, -6.98, 46.6], [-11.3, -5.6, 46.62], [-6.4, -5.13, 46.65], [-8.53, -6.48, 45.94], [-8.43, -3.8, 45.57], [-7.64, -5.18, 45.54], [-6.65, -1.43, 45.19], [-10.58, -7.82, 44.84], [-6.9, -5.54, 44.14], [-7.87, -8.26, 43.79], [-11.32, -7.45, 43.44], [-12.12, -6.07, 43.41], [-12.22, -8.75, 43.04], [-6.64, -4.7, 42.38], [-7.62, -3.32, 42.36], [-10.09, -7.4, 42.33], [-7.88, -6.15, 41.72], [-10.25, -4.93, 41.28], [-9.43, -6.29, 41.27], [-5.53, -0.76, 40.86], [-8.24, -0.28, 40.63], [-9.46, -7.11, 39.86], [-6.75, -7.59, 39.63], [-13.11, -8.57, 39.22], [-4.11, -7.21, 39.21], [-11.56, -8.42, 38.77], [-10.32, -6.98, 38.11], [-11.3, -5.6, 38.13], [-6.4, -5.13, 38.16], [-8.53, -6.48, 37.45], [-8.43, -3.8, 37.1], [-7.63, -5.17, 37.05], [-6.56, -1.38, 36.7], [-10.8, -7.81, 36.33], [-6.83, -5.47, 35.65], [-7.75, -8.16, 35.21], [-11.32, -7.36, 34.85], [-12.17, -6.01, 34.84], [-12.1, -8.65, 34.14], [-6.71, -4.41, 33.96], [-7.59, -2.96, 34.15], [-9.92, -7.06, 34.03], [-7.84, -5.78, 33.13], [-10.36, -5.15, 32.19], [-9.32, -6.28, 32.66], [-5.16, -0.77, 32.32], [-9.2, -7.5, 31.61], [-3.25, -2.9, 53.22], [-11.01, -4.1, 52.47], [-4.24, -2.85, 51.98], [-5.01, -1.47, 51.77], [-5.27, -4.13, 51.71], [-9.21, -0.06, 50.69], [-5.23, -7.8, 50.44], [-3.11, -2.93, 50.65], [-10.53, -1.58, 50.61], [-2.96, -0.35, 49.87], [-2.21, -1.75, 49.89], [-3.11, -5.4, 49.34], [-5.85, -4.84, 49.07], [-2.04, -2.38, 48.38], [-9.27, -3.09, 48.16], [-5.76, -4.0, 47.66], [-6.56, -2.64, 47.63], [-4.19, -3.87, 47.26], [-2.95, -2.43, 46.6], [-3.93, -1.04, 46.62], [-8.86, -0.57, 46.65], [-1.16, -1.92, 45.94], [-5.98, -8.35, 45.57], [-10.09, -0.62, 45.54], [-4.19, -5.99, 45.19], [-3.21, -3.27, 44.84], [-9.35, -0.99, 44.14], [-10.33, -3.71, 43.79], [-3.96, -2.9, 43.44], [-4.75, -1.52, 43.41], [-4.85, -4.2, 43.04], [-9.09, -0.15, 42.38], [-5.16, -7.87, 42.36], [-2.72, -2.85, 42.33], [-10.33, -1.59, 41.72], [-2.88, -0.38, 41.28], [-2.06, -1.74, 41.27], [-3.07, -5.31, 40.86], [-5.78, -4.83, 40.63], [-2.1, -2.55, 39.86], [-9.21, -3.03, 39.63], [-5.75, -4.02, 39.22], [-6.57, -2.66, 39.21], [-4.19, -3.87, 38.77], [-2.95, -2.43, 38.11], [-3.93, -1.04, 38.13], [-8.86, -0.57, 38.16], [-1.16, -1.92, 37.45], [-5.96, -8.32, 37.09], [-10.11, -0.61, 37.07], [-4.1, -5.91, 36.77], [-3.31, -3.28, 36.4], [-9.34, -0.91, 35.65], [-10.15, -3.72, 35.2], [-3.85, -2.7, 34.99], [-4.56, -1.28, 35.0], [-4.82, -3.86, 34.34], [-9.03, -0.23, 33.91], [-5.06, -7.94, 33.74], [-2.44, -2.57, 34.12], [-10.07, -1.6, 33.0], [-2.59, -0.28, 32.78], [-1.88, -1.71, 32.77], [-3.22, -4.99, 32.48], [-2.25, -2.73, 31.6]], "largest_force_eV_per_A": 0.079}, "notes_on_the_results": {"warnings": ["The joined cell has next to no gap in r²SCAN, so the offsets depend on how the states there are filled.", "The joined cell has rearranged, moving an atom of Ca in SrCaSi by 1.4 Å, and another search could end elsewhere."]}, "run_times": ["structure search with the learned potential PET-MAD and D3 (202 atoms): 630 s on 16 vCPUs (AMD EPYC).", "r²SCAN+rVV10 potentials and edges of a bulk crystal in our DFT code, 2 runs (12 to 26 atoms): 6 to 10 s each on 16 vCPUs (AMD EPYC).", "HSE06 band edges of a bulk crystal in our DFT code (12 atoms): 9 s on 16 vCPUs (AMD EPYC).", "HSE06 band edges of a bulk crystal in our DFT code (26 atoms): 10 s on 60 vCPUs (AMD EPYC).", "r²SCAN+rVV10 relaxation of a slab in our DFT code, 3 runs (72 to 202 atoms): 37 to 596 s each on 16 vCPUs (AMD EPYC, Intel Xeon).", "r²SCAN+rVV10 single point of a slab in our DFT code (202 atoms): 606 s on 60 vCPUs (AMD EPYC).", "r²SCAN+rVV10 single point of a slab in our DFT code, 2 runs (72 to 130 atoms): 57 to 143 s each on 16 vCPUs (AMD EPYC)."]}